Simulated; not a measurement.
{"formula": "Ba3Pd20O40", "space_group": "Cm", "property": "band gap", "method": {"name": "HSE06, without phonons or spin–orbit coupling", "program": "dft", "known_error": "In our tests HSE06 gave no result for about one crystal in 500."}, "notes": ["The remaining notes are on the crystal's structure and ground state.", "Without a U, r²SCAN can turn an insulating oxide or halide with moments into a metal.", "r²SCAN can give a metal moments that are too large, or that the real one lacks, and can choose the wrong order."], "values": {"band_gap_eV": null}, "structure": {"cell": {"a": 13.935, "b": 15.522, "c": 9.664, "beta": 131.65}, "sites": [["Ba", "2a", 0.0069, 0, 0.0069], ["Ba", "4b", 0.0039, 0.3676, 0.003], ["Pd", "2a", 0.1512, 0, 0.4783], ["Pd", "2a", 0.3453, 0, 0.1893], ["Pd", "2a", 0.667, 0, 0.824], ["Pd", "2a", 0.8628, 0, 0.5332], ["Pd", "4b", 0.1473, 0.2002, 0.4694], ["Pd", "4b", 0.1502, 0.4011, 0.4759], ["Pd", "4b", 0.1686, 0.1, 0.825], ["Pd", "4b", 0.1693, 0.3002, 0.8222], ["Pd", "4b", 0.3432, 0.2, 0.1904], ["Pd", "4b", 0.3441, 0.4001, 0.1888], ["Pd", "4b", 0.3623, 0.0995, 0.5346], ["Pd", "4b", 0.3659, 0.3011, 0.5403], ["O", "2a", 0.0514, 0, 0.7512], ["O", "2a", 0.3011, 0, 0.9418], ["O", "2a", 0.3471, 0, 0.663], ["O", "2a", 0.3816, 0, 0.4253], ["O", "2a", 0.6331, 0, 0.5892], ["O", "2a", 0.6659, 0, 0.3461], ["O", "2a", 0.7115, 0, 0.0728], ["O", "2a", 0.9618, 0, 0.2625], ["O", "4b", 0.0507, 0.3991, 0.7514], ["O", "4b", 0.053, 0.2004, 0.7516], ["O", "4b", 0.1385, 0.3004, 0.5908], ["O", "4b", 0.1487, 0.1007, 0.602], ["O", "4b", 0.1682, 0.0966, 0.3514], ["O", "4b", 0.1696, 0.3042, 0.3547], ["O", "4b", 0.2167, 0.0972, 0.0799], ["O", "4b", 0.2173, 0.301, 0.0786], ["O", "4b", 0.2957, 0.1994, 0.9363], ["O", "4b", 0.296, 0.4028, 0.9362], ["O", "4b", 0.3434, 0.1989, 0.6529], ["O", "4b", 0.3441, 0.4045, 0.6576], ["O", "4b", 0.3787, 0.2001, 0.4243], ["O", "4b", 0.3841, 0.4001, 0.4275], ["O", "4b", 0.4597, 0.2997, 0.261], ["O", "4b", 0.4615, 0.1008, 0.2604]], "relaxed_in": "r²SCAN", "starting_structure": "a guess, made by putting other elements into another crystal's structure, and relaxing or resizing it with learned potentials"}, "ground_state": {"method": "r²SCAN", "program": "dft", "energy_above_hull_meV_per_atom": 1, "band_gap_eV": 0.0, "magnetic_order": "ferromagnetic"}, "notes_on_the_results": {"notes": ["HSE06 gave no result. It could not be settled whether the bands cross in HSE06.", "The remaining notes are on the crystal's structure and ground state.", "The ground state's Fermi level lies about 0.4 eV above a gap of about 0.5 eV, with 6 electrons between them for every 63 atoms."]}, "run_times": {"this_property": ["HSE06 single point with band energies, 3 runs (63 atoms, 8 k-points, spin-polarised): from 4.8 min (bands at 9 k-points) to 8.1 min (bands at 3 k-points) on 32 vCPUs, summing to 20 min.", "PBEsol+U single point, 6 runs (63 atoms, 4 k-points, spin-polarised): 40 to 76 s each on 4 vCPUs (Intel Xeon), summing to 6.3 min.", "PBEsol+U search for the lowest filling of the orbitals (63 atoms, 4 k-points, spin-polarised, light settings): 8.3 min on 16 vCPUs (Intel Xeon).", "Together these used 13 vCPU-hours."]}}